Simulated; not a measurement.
{"formula": "FrLi2At3", "space_group": "Cmcm", "property": "orbital make-up of the electronic states", "method": {"name": "r²SCAN+rVV10, with Löwdin's projections of the states", "program": "our DFT code", "known_error": "In our tests on 61 crystals, our DFT code and VASP agreed within 0.05 eV on a centre and 1 point on a share nine times in ten, but another choice of orbitals often changes a share by 10 to 60% of itself, and typically moves a centre by 0.1 eV, or by 0.3 for an early metal's d and 0.7 for a metal's p."}, "notes": ["Our DFT code projects the states on free atoms' orbitals, made orthogonal by Löwdin's method, and our own script averages over energy, so counts and shares are approximate.", "A shell's centre is the mean energy of the middle 80% of its filled states, over all its element's atoms, and its marks are the means around their 10% and 90% points. Its count includes its share of the bonds, so a formally empty shell has one too.", "Energies are from the valence-band top, and states are counted down to −17 eV. A shell may have gaps between its marks, so its centre is a mean and needn't be a level. Weight in a distant band can pull a mark far out, and the centre too.", "The shares of the highest filled and the lowest empty state are means over any states that are degenerate with them. Those within 0.3 eV can differ, since a flatter band nearby can outweigh that state.", "These states are calculated without spin–orbit coupling, which would split At 6p.", "The remaining notes are on the crystal's structure and ground state.", "Nearly all the compounds of At and Fr from which the hull is built are copies of like elements' compounds, so a missing competing phase is likelier than usual.", "Spin–orbit coupling, left out unless a result names it, is strong in At. In our r²SCAN tests it raised four astatides' formation energies by 0.2 eV per At atom, lowered KAtF₄'s by as much, and narrowed the astatides' gaps by up to 0.9 eV.", "The gap in r²SCAN+rVV10 is typically 20 to 30% too narrow, by our tests.", "With spin–orbit coupling a gap in r²SCAN+rVV10 is usually too narrow, so it needn't be nearer the real one than the gap without."], "caution": "Some of these results are doubtful; see the notes after them.", "values": {"filled_shells": {"At 6p": {"electrons_per_atom": 5.7, "centre_eV": -1.12, "lower_mark_eV": -2.2, "upper_mark_eV": -0.3}}, "shares_within_0.3_eV_of_the_valence_band_top_percent": {"At 6p": 99, "the rest": 1}, "shares_within_0.3_eV_of_the_conduction_band_bottom_percent": {"At 6p": 4, "the rest": 96}, "shares_of_the_highest_filled_state_percent": {"At 6p": 99, "the rest": 1}, "shares_of_the_lowest_empty_state_percent": {"At 6p": 1, "the rest": 99}}, "structure": {"cell": {"a": 11.087, "b": 13.389, "c": 6.653}, "sites": [["Fr", "4c", 0, 0.1709, 0.25], ["Li", "8e", 0.3441, 0, 0], ["At", "4c", 0, 0.6176, 0.25], ["At", "8g", 0.2084, 0.8775, 0.25]], "relaxed_in": "r²SCAN+rVV10", "starting_structure": "a guess, made by putting other elements into another crystal's structure, with its cell estimated from like compounds, by learned potentials and a fit to DFT's volumes"}, "ground_state": {"method": "r²SCAN+rVV10", "program": "our DFT code", "energy_above_hull_meV_per_atom": 0, "magnetic_order": "none"}, "notes_on_the_results": {"notes": ["The rest of the states lies in shells that aren't named, such as most elements' outer s, or in no orbital, as between the atoms. At the conduction-band bottom it is so large that the named shells are a poor description. Most metals' empty p shells aren't projected on, so their neighbours' counts and shares take in part of that weight."]}, "run_times": {"this_property": ["Our DFT code, r²SCAN+rVV10 single point with density of states (12 atoms, 36 k-points, 441-point k-mesh for the density of states): 48 s on 16 vCPUs (Intel Xeon)."]}}